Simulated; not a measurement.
{"formula": "Zr2Ru5Si2Sb", "space_group": "P4/mbm", "property": "Bader charges", "method": {"name": "r²SCAN, with Bader's analysis of the density", "program": "our DFT code", "known_error": "In our tests on over 100 crystals, our DFT code's and VASP's mean charges of an element differed by 0.01 e in the median, and by about 0.3 e at most, in perchlorates, where our DFT code's match a calculation with all the electrons."}, "notes": ["Sites are numbered by element in the order of the structure's list, and are given only where an element's atoms differ by 0.05 e or more.", "A Bader charge is not an oxidation state: in a salt it's usually smaller, and in an alloy it also counts how the atoms share the space.", "Our own script averages the atoms' charges, and gives any maximum of the density on a bond between two like atoms of a non-metal or metalloid to those atoms.", "Electrons between the atoms, as in an electride, count as an atom's unless the density has a maximum there.", "The values leave out spin–orbit coupling."], "caution": "The crystal's structure or ground state is in some doubt; see the notes after the results.", "structure": {"cell": {"a": 9.655, "c": 3.353}, "sites": [["Zr", "4g", 0.1741, 0.6741, 0], ["Ru", "2c", 0, 0.5, 0.5], ["Ru", "8j", 0.0712, 0.2119, 0.5], ["Si", "4g", 0.3769, 0.8769, 0], ["Sb", "2a", 0, 0, 0]], "relaxed_in": "r²SCAN", "starting_structure": "a guess, made by putting other elements into another crystal's structure, and relaxing or resizing it with learned potentials"}, "values": {"mean_charges_e": {"Zr": 1.75, "Ru": -0.96, "Si": 0.52, "Sb": 0.23}, "charges_of_unlike_sites_e": {"Ru1": -1.15, "Ru2": -0.91}, "mean_basin_volumes_Å3": {"Zr": 13.3, "Ru": 18.2, "Si": 10.2, "Sb": 18.1}}, "ground_state": {"method": "r²SCAN", "program": "our DFT code", "energy_above_hull_meV_per_atom": 16, "magnetic_order": "ferromagnetic", "kind_of_order_is_decided_in_this_method": false}, "notes_on_the_results": {"notes": ["The remaining notes are on the crystal's structure and ground state.", "The magnetic order is undecided, since the lowest states are too close to rank with confidence. DFT often gives a metal weak moments that the real one lacks, so this one's may not be real."]}, "run_times": {"this_property": ["Our DFT code, r²SCAN single point with Bader charges (20 atoms, 288 k-points, spin-polarised): 2.6 min on 16 vCPUs (Intel Xeon)."]}}